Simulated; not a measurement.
{"material": "P3₁21 B₂O₃(01-11) on F-43m InP(110)", "family": "junctions of semiconductors and insulators", "design": {"substrate": "InP", "film": "B2O3", "fit": 1}, "method": "One abrupt interface between two stoichiometric slabs in vacuum, at 0 K, with the film strained to the substrate. Indices are on the axes of each space group's standard setting. Each crystal was relaxed beforehand in r²SCAN+rVV10 in VASP. The learned potential PET-MAD ranked its faces and endings, and with D3 chose the arrangement, and but for magnetic metals and some other magnets set the film's thinning and inner displacements and each slab's far face, which DFT holds as they are. r²SCAN+rVV10 in our DFT code (PAW, 480 eV, dipole correction) relaxed up to 6 Å on each side of the interface, and the same atoms of each slab alone, for up to three pairs of endings. The values are those of the pair with the highest work of separation less the cost of its two cuts, which is the potential's less what the bare slabs gain in DFT. Band edges are those of the unstrained bulk crystals in HSE06, plus any spin–orbit shift from r²SCAN in VASP, lined up by the atoms' potentials in each slab's middle, and followed to the interface along any field there.", "check_against_measurements": {"summary": "The valence offsets were compared with published measurements on 103 pairs, whatever face was measured, and the conduction offsets on 40, many of them derived from measured gaps. They were 0.91 and 0.93 eV off (root mean square). Half of the valence offsets were within 0.38 eV, but 19 missed by over 1 eV, and the worst by 3.9 eV. Sorted afterwards, those with a face that is said to be made neutral by a partly filled plane, or with a warning of a field, did no better than predicting no change, and those with a gap of over 6 eV were about 1.2 eV off. The work and the dipole are unchecked. About a fifth of the library was added after this comparison: most of its magnets, ordered alloys and semimetals, every crystal of over 24 atoms, and those with Pr, Nd or a noble gas.", "properties": {"valence offset": {"bar": "missed, with a mean error in a change of 0.92 eV, against a bar of 0.35 and 1.76 for predicting no change", "least_change_taken_as_resolved": "0.95 eV"}, "conduction offset": {"bar": "missed, with a mean error in a change of 0.70 eV, against a bar of 0.35 and 1.42 for predicting no change", "least_change_taken_as_resolved": "0.95 eV"}}}, "known_limit": "Our DFT code often warns that a k-mesh, which is shifted off Γ, lacks the crystal's symmetry. For 107 bulk crystals with that warning, the HSE06 gaps were within 0.1 eV of VASP's. Its effect on the slabs is untested.", "warnings": ["Nothing tests how far the two crystals would react in time, or whether this interface could be grown. Other faces, endings or oxygen contents can give very different values."], "substrate": {"formula": "InP", "space_group": "F-43m", "lattice_lengths_A": [5.886, 5.886, 5.886], "face": "(110)", "cells_in_the_ending": 1, "outer_planes_before_relaxing": "InP, InP at 2.1 Å", "on_the_relaxed_bare_face": "each element's outermost atom lies at a depth of 0.0 Å for P and 0.7 Å for In", "hse06_gap_eV": 1.38, "r2scan_rvv10_gap_without_spin_orbit_coupling_eV": 1.06, "spin_orbit_coupling_included": true, "bare_ionisation_energy_eV": 5.62, "bare_electron_affinity_eV": 4.23}, "film": {"formula": "B2O3", "space_group": "P3_121", "lattice_lengths_A": [4.324, 4.324, 8.191], "face": "(01-11)", "cells_in_the_ending": 1, "outer_planes_before_relaxing": "BO₂, O at 0.6 Å, B₂O₂ at 1.1 Å, B₂O at 1.4 Å", "on_the_relaxed_bare_face": "each element's outermost atom lies at a depth of 0.0 Å for O and 0.4 Å for B", "note": "The lattice lengths are the unstrained crystal's, and the bare levels the strained film's.", "hse06_gap_eV": 8.51, "r2scan_rvv10_gap_without_spin_orbit_coupling_eV": 7.38, "spin_orbit_coupling_included": false, "bare_ionisation_energy_eV": 9.56, "bare_electron_affinity_eV": 1.04}, "fit": "2 cells of B₂O₃(01-11) on 3 of InP(110), with [2-1-10] along [1-10], in 73.5 Å² and 216 atoms; the film is strained by −2.0% and −3.7% in the plane and +0.6% along its normal", "values": {"valence_offset_eV": -3.75, "conduction_offset_eV": 3.38, "work_of_separation_J_per_m2": 0.24, "shortest_distance_across_A": 2.17, "interface_dipole_eV": 0.19, "alignment": "straddling (type I), with the lower conduction edge in InP and the higher valence edge in InP"}, "standard_errors": {}, "definitions": {"valence_offset_eV": "The film's valence edge less the substrate's.", "conduction_offset_eV": "The film's conduction edge less the substrate's.", "work_of_separation_J_per_m2": "The energy to part the interface into two relaxed slabs, with the film still strained.", "shortest_distance_across_A": "The shortest distance between an atom of the substrate and one of the film.", "interface_dipole_eV": "How far joining raises the film's levels against the substrate's, from where a common vacuum level puts them."}, "search": ["the learned potential PET-MAD, with D3's dispersion, relaxed 32 placings, and has a work of separation of 0.21 J/m² for this one", "InP ends, before relaxing and in one cell of its face, in InP, InP at 2.1 Å", "B₂O₃ ends, before relaxing and in one cell of its face, in BO₂, O at 0.6 Å, B₂O₂ at 1.1 Å, B₂O at 1.4 Å", "B₂O₃ is chiral, and the search may have laid it in either hand"], "other_endings": [], "bonding": "shortest distance across 2.17 Å (B–P, the film's atom first); contacts within 1.17 times their covalent radii and 0.7 Å of both atoms' shortest: B–P 1.4 per nm² at 2.17 Å, O–In 1.4 per nm² at 2.35 Å", "structure": {"cell_A": [[4.162, 0.0, 0.0], [0.0, 17.658, 0.0], [0.0, 0.0, 53.76]], "symbols": "In P In P In P In P In P In P In P In P In P In P In P In P In P In P In P In P In P In P In P In P In P In P In P In P In P In P In P In P In P In P In P In P In P O B O O B O B O B O B O O B O O B O O B O B O B O B O O B O O B O O B O B O B O B O O B O O B O O B O B O B O B O O B O O B O O B O B O B O B O O B O O B O O B O B O B O B O O B O O B O O B O B O B O B O O B O O B O O B O B O B O B O O B O O B O O B O B O B O B O O B O O B O O B O B O B O B O O B O", "substrate_atoms": 66, "positions_from_the_learned_potential_A": [[4.16, 17.24, 7.87], [2.08, 4.23, 7.21], [2.08, 2.93, 9.43], [0.0, 1.47, 9.53], [0.0, 17.64, 11.62], [2.08, 4.38, 11.56], [2.08, 2.94, 13.67], [0.0, 1.47, 13.67], [0.0, 0.0, 15.75], [2.08, 4.41, 15.75], [2.08, 2.94, 17.83], [0.0, 1.47, 17.83], [0.0, 0.0, 19.91], [2.08, 4.41, 19.91], [2.08, 2.94, 21.99], [0.0, 1.47, 21.99], [0.01, 17.64, 24.07], [2.06, 4.4, 24.05], [2.15, 2.88, 26.12], [0.08, 1.4, 26.17], [0.18, 17.3, 28.04], [2.21, 4.29, 28.18], [4.16, 5.47, 7.87], [2.08, 10.12, 7.21], [2.08, 8.82, 9.43], [0.0, 7.35, 9.53], [0.0, 5.87, 11.62], [2.08, 10.27, 11.56], [2.08, 8.83, 13.67], [0.0, 7.36, 13.67], [0.0, 5.89, 15.75], [2.08, 10.3, 15.75], [2.08, 8.83, 17.83], [0.0, 7.36, 17.83], [0.0, 5.89, 19.91], [2.08, 10.3, 19.91], [2.08, 8.83, 21.99], [0.0, 7.36, 21.99], [4.13, 5.89, 24.04], [2.08, 10.29, 24.12], [1.99, 8.87, 26.29], [4.09, 7.44, 26.09], [0.13, 5.5, 27.65], [1.7, 10.32, 28.4], [4.16, 11.35, 7.87], [2.08, 16.01, 7.21], [2.08, 14.7, 9.43], [0.0, 13.24, 9.53], [0.0, 11.75, 11.62], [2.08, 16.15, 11.56], [2.08, 14.72, 13.67], [0.0, 13.24, 13.67], [0.0, 11.77, 15.75], [2.08, 16.19, 15.75], [2.08, 14.72, 17.83], [0.0, 13.24, 17.83], [0.0, 11.77, 19.91], [2.08, 16.19, 19.91], [2.08, 14.72, 21.99], [0.0, 13.24, 21.99], [4.16, 11.77, 24.08], [2.09, 16.18, 24.05], [2.09, 14.76, 26.19], [4.15, 13.27, 26.15], [3.78, 11.65, 28.05], [2.25, 15.96, 28.38], [1.0, 7.02, 46.55], [0.4, 8.15, 46.11], [3.09, 0.55, 46.27], [2.51, 5.35, 46.01], [1.56, 6.21, 45.59], [0.19, 4.0, 45.76], [3.0, 4.16, 45.64], [3.48, 8.05, 45.26], [0.91, 2.96, 45.29], [2.27, 3.06, 45.27], [3.39, 1.1, 45.04], [0.37, 1.81, 44.81], [1.21, 6.4, 44.26], [1.74, 17.36, 44.03], [2.77, 0.6, 43.91], [2.86, 5.19, 43.1], [1.8, 6.04, 43.07], [3.14, 8.08, 42.95], [0.39, 3.79, 42.47], [3.49, 4.54, 42.08], [2.25, 2.5, 42.05], [0.9, 2.63, 41.99], [1.21, 6.44, 41.89], [2.98, 1.4, 41.71], [0.16, 1.54, 41.62], [1.41, 17.13, 41.64], [2.47, 0.23, 41.25], [3.17, 4.8, 40.77], [1.75, 6.85, 40.69], [2.83, 7.67, 40.63], [0.74, 3.66, 39.66], [3.82, 4.48, 39.61], [1.09, 6.53, 39.53], [2.46, 2.27, 39.05], [1.4, 3.03, 38.65], [0.16, 0.94, 38.69], [2.97, 1.09, 38.6], [3.27, 4.9, 38.43], [0.9, 17.53, 38.28], [2.24, 0.02, 38.19], [1.41, 6.77, 38.22], [2.47, 7.54, 37.82], [1.08, 3.27, 37.34], [3.83, 5.32, 37.26], [0.74, 6.15, 37.2], [2.82, 2.13, 36.24], [1.74, 2.96, 36.18], [3.17, 5.0, 36.1], [0.38, 0.74, 35.62], [3.43, 1.43, 35.25], [0.16, 8.26, 35.22], [0.89, 17.2, 35.25], [1.17, 3.36, 35.01], [0.89, 7.17, 34.84], [2.24, 7.31, 34.78], [3.48, 5.25, 34.79], [0.38, 6.01, 34.38], [3.04, 1.6, 33.95], [1.74, 3.77, 33.84], [2.83, 4.59, 33.79], [0.44, 0.21, 32.77], [3.64, 1.2, 32.81], [1.12, 3.39, 32.68], [0.4, 7.98, 32.13], [0.9, 17.31, 31.56], [2.24, 6.67, 31.71], [0.89, 6.82, 31.66], [3.3, 1.84, 31.65], [2.98, 5.59, 31.34], [0.16, 5.8, 31.12], [1.51, 3.55, 31.38], [2.5, 4.39, 31.0], [0.52, 0.41, 30.37], [0.16, 1.71, 30.76], [0.93, 2.76, 30.4], [3.08, 15.85, 46.55], [2.48, 16.98, 46.11], [1.01, 9.38, 46.27], [0.43, 14.18, 46.01], [3.64, 15.04, 45.59], [2.27, 12.83, 45.76], [0.92, 12.99, 45.64], [1.39, 16.88, 45.26], [2.99, 11.79, 45.29], [0.19, 11.89, 45.27], [1.31, 9.93, 45.04], [2.45, 10.64, 44.81], [3.29, 15.23, 44.26], [3.82, 8.53, 44.03], [0.69, 9.43, 43.91], [0.77, 14.01, 43.1], [3.88, 14.87, 43.07], [1.06, 16.91, 42.95], [2.47, 12.61, 42.47], [1.41, 13.37, 42.08], [0.17, 11.33, 42.05], [2.98, 11.46, 41.99], [3.29, 15.27, 41.89], [0.9, 10.23, 41.71], [2.24, 10.37, 41.62], [3.49, 8.3, 41.64], [0.39, 9.06, 41.25], [1.08, 13.63, 40.77], [3.83, 15.68, 40.69], [0.74, 16.5, 40.63], [2.82, 12.49, 39.66], [1.74, 13.31, 39.61], [3.17, 15.36, 39.53], [0.38, 11.1, 39.05], [3.48, 11.85, 38.65], [2.24, 9.77, 38.69], [0.89, 9.92, 38.6], [1.19, 13.73, 38.43], [2.98, 8.71, 38.28], [0.16, 8.85, 38.19], [3.49, 15.6, 38.22], [0.39, 16.36, 37.82], [3.17, 12.1, 37.34], [1.75, 14.15, 37.26], [2.83, 14.97, 37.2], [0.74, 10.96, 36.24], [3.82, 11.78, 36.18], [1.09, 13.83, 36.1], [2.46, 9.57, 35.62], [1.4, 10.32, 35.22], [2.24, 17.06, 35.33], [2.97, 8.4, 35.14], [3.28, 12.21, 34.99], [2.97, 15.98, 34.94], [0.16, 16.12, 34.88], [1.4, 14.09, 34.79], [2.46, 14.86, 34.39], [1.12, 10.6, 33.89], [3.88, 12.58, 33.82], [0.75, 13.47, 33.76], [2.85, 9.31, 32.94], [1.8, 10.17, 32.78], [3.33, 12.17, 32.63], [2.26, 16.97, 31.6], [3.49, 8.78, 31.85], [0.12, 15.76, 31.42], [2.86, 15.79, 31.46], [1.43, 10.56, 31.51], [0.86, 14.54, 31.31], [2.21, 14.61, 31.43], [3.67, 12.39, 31.33], [0.32, 13.4, 30.9], [3.2, 9.2, 30.59], [2.39, 10.36, 30.47], [3.19, 11.61, 30.31]], "relaxed_positions_A": [[4.16, 17.24, 7.87], [2.08, 4.23, 7.21], [2.08, 2.93, 9.43], [0.0, 1.47, 9.53], [0.0, 17.64, 11.62], [2.08, 4.38, 11.56], [2.08, 2.94, 13.67], [0.0, 1.47, 13.67], [0.0, 0.0, 15.75], [2.08, 4.41, 15.75], [2.08, 2.94, 17.83], [0.0, 1.47, 17.83], [0.0, 0.0, 19.91], [2.08, 4.41, 19.91], [2.08, 2.94, 21.99], [0.0, 1.47, 21.99], [0.01, 17.63, 24.06], [2.07, 4.4, 24.05], [2.19, 2.87, 26.1], [0.11, 1.4, 26.17], [0.2, 17.28, 28.0], [2.29, 4.23, 28.2], [4.16, 5.47, 7.87], [2.08, 10.12, 7.21], [2.08, 8.82, 9.43], [0.0, 7.35, 9.53], [0.0, 5.87, 11.62], [2.08, 10.27, 11.56], [2.08, 8.83, 13.67], [0.0, 7.36, 13.67], [0.0, 5.89, 15.75], [2.08, 10.3, 15.75], [2.08, 8.83, 17.83], [0.0, 7.36, 17.83], [0.0, 5.89, 19.91], [2.08, 10.3, 19.91], [2.08, 8.83, 21.99], [0.0, 7.36, 21.99], [4.14, 5.88, 24.04], [2.09, 10.28, 24.13], [2.0, 8.84, 26.28], [4.1, 7.41, 26.12], [0.2, 5.44, 27.65], [1.69, 10.28, 28.41], [4.16, 11.35, 7.87], [2.08, 16.01, 7.21], [2.08, 14.7, 9.43], [0.0, 13.24, 9.53], [0.0, 11.75, 11.62], [2.08, 16.15, 11.56], [2.08, 14.72, 13.67], [0.0, 13.24, 13.67], [0.0, 11.77, 15.75], [2.08, 16.19, 15.75], [2.08, 14.72, 17.83], [0.0, 13.24, 17.83], [0.0, 11.77, 19.91], [2.08, 16.19, 19.91], [2.08, 14.72, 21.99], [0.0, 13.24, 21.99], [4.17, 11.77, 24.08], [2.09, 16.16, 24.07], [2.11, 14.75, 26.21], [4.16, 13.28, 26.15], [3.77, 11.64, 28.03], [2.27, 15.95, 28.43], [0.99, 7.03, 46.56], [0.39, 8.16, 46.12], [3.09, 0.56, 46.28], [2.5, 5.36, 46.02], [1.55, 6.22, 45.6], [0.18, 4.01, 45.77], [3.0, 4.17, 45.65], [3.47, 8.06, 45.27], [0.9, 2.96, 45.3], [2.26, 3.07, 45.27], [3.38, 1.11, 45.05], [0.37, 1.82, 44.82], [1.21, 6.41, 44.27], [1.73, 17.36, 44.04], [2.77, 0.6, 43.92], [2.85, 5.19, 43.11], [1.79, 6.05, 43.08], [3.14, 8.09, 42.95], [0.38, 3.79, 42.48], [3.48, 4.55, 42.08], [2.24, 2.51, 42.06], [0.89, 2.64, 42.0], [1.2, 6.45, 41.9], [2.97, 1.41, 41.72], [0.16, 1.55, 41.62], [1.4, 17.14, 41.65], [2.46, 0.24, 41.26], [3.16, 4.81, 40.78], [1.74, 6.86, 40.69], [2.82, 7.68, 40.64], [0.74, 3.67, 39.67], [3.82, 4.49, 39.62], [1.08, 6.53, 39.54], [2.46, 2.27, 39.06], [1.4, 3.03, 38.66], [0.15, 0.95, 38.7], [2.96, 1.1, 38.6], [3.26, 4.91, 38.44], [0.89, 17.54, 38.29], [2.24, 0.02, 38.2], [1.4, 6.78, 38.23], [2.46, 7.54, 37.83], [1.08, 3.28, 37.35], [3.82, 5.33, 37.27], [0.74, 6.15, 37.21], [2.82, 2.14, 36.24], [1.74, 2.96, 36.19], [3.16, 5.01, 36.11], [0.38, 0.75, 35.63], [3.43, 1.44, 35.25], [0.16, 8.27, 35.22], [0.89, 17.22, 35.23], [1.16, 3.38, 35.02], [0.9, 7.18, 34.84], [2.25, 7.32, 34.78], [3.48, 5.25, 34.8], [0.38, 6.01, 34.39], [3.04, 1.61, 33.95], [1.74, 3.76, 33.84], [2.82, 4.6, 33.79], [0.46, 0.24, 32.8], [3.64, 1.2, 32.81], [1.11, 3.38, 32.69], [0.39, 7.98, 32.14], [0.94, 17.35, 31.59], [2.24, 6.7, 31.7], [0.89, 6.84, 31.65], [3.29, 1.83, 31.65], [2.98, 5.61, 31.33], [0.15, 5.81, 31.12], [1.49, 3.57, 31.39], [2.5, 4.39, 31.03], [0.57, 0.43, 30.41], [0.16, 1.71, 30.76], [0.9, 2.79, 30.42], [3.07, 15.86, 46.56], [2.47, 16.99, 46.12], [1.01, 9.38, 46.28], [0.42, 14.18, 46.02], [3.63, 15.05, 45.6], [2.26, 12.84, 45.77], [0.92, 13.0, 45.65], [1.39, 16.89, 45.27], [2.98, 11.79, 45.3], [0.18, 11.9, 45.27], [1.3, 9.94, 45.05], [2.45, 10.65, 44.82], [3.29, 15.24, 44.27], [3.81, 8.54, 44.04], [0.69, 9.43, 43.92], [0.77, 14.02, 43.11], [3.87, 14.88, 43.08], [1.06, 16.92, 42.95], [2.47, 12.62, 42.48], [1.4, 13.38, 42.08], [0.16, 11.34, 42.06], [2.97, 11.46, 42.0], [3.28, 15.28, 41.9], [0.89, 10.24, 41.72], [2.24, 10.38, 41.62], [3.48, 8.31, 41.65], [0.38, 9.07, 41.26], [1.08, 13.64, 40.78], [3.82, 15.69, 40.69], [0.74, 16.51, 40.64], [2.82, 12.5, 39.67], [1.74, 13.32, 39.62], [3.16, 15.36, 39.54], [0.38, 11.1, 39.06], [3.48, 11.86, 38.66], [2.23, 9.78, 38.7], [0.88, 9.93, 38.6], [1.18, 13.74, 38.44], [2.97, 8.71, 38.29], [0.16, 8.85, 38.2], [3.48, 15.61, 38.23], [0.38, 16.37, 37.83], [3.16, 12.11, 37.35], [1.74, 14.16, 37.27], [2.82, 14.98, 37.21], [0.74, 10.97, 36.24], [3.82, 11.79, 36.19], [1.08, 13.84, 36.11], [2.46, 9.58, 35.63], [1.4, 10.34, 35.22], [2.24, 17.08, 35.32], [2.97, 8.42, 35.13], [3.27, 12.2, 35.0], [2.97, 15.99, 34.94], [0.16, 16.12, 34.88], [1.39, 14.09, 34.8], [2.46, 14.86, 34.41], [1.11, 10.61, 33.9], [3.87, 12.56, 33.82], [0.74, 13.47, 33.77], [2.85, 9.32, 32.97], [1.8, 10.19, 32.78], [3.31, 12.16, 32.63], [2.28, 16.95, 31.65], [3.48, 8.79, 31.86], [0.12, 15.74, 31.46], [2.87, 15.78, 31.49], [1.42, 10.57, 31.53], [0.87, 14.53, 31.32], [2.21, 14.6, 31.45], [3.66, 12.38, 31.33], [0.33, 13.38, 30.91], [3.19, 9.2, 30.61], [2.37, 10.37, 30.47], [3.17, 11.62, 30.31]], "largest_force_eV_per_A": 0.143}, "run_times": ["structure search with the learned potential PET-MAD and D3 (216 atoms): 848 s on 16 vCPUs (Intel Xeon).", "r²SCAN+rVV10 potentials and edges of a bulk crystal in our DFT code, 2 runs (2 to 15 atoms): 5 to 13 s each on 16 vCPUs (AMD EPYC, Intel Xeon).", "HSE06 band edges of a bulk crystal in our DFT code, 2 runs (2 to 15 atoms): 14 to 19 s each on 16 vCPUs (AMD EPYC, Intel Xeon).", "r²SCAN+rVV10 relaxation of a slab in our DFT code, 3 runs (66 to 216 atoms): 77 to 2,868 s each on 16 vCPUs (AMD EPYC, Intel Xeon).", "r²SCAN+rVV10 single point of a slab in our DFT code, 3 runs (66 to 216 atoms): 46 to 270 s each on 16 vCPUs (AMD EPYC, Intel Xeon)."]}